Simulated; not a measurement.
{"formula": "CsGdCr2O8", "space_group": "P-3m1", "property": "orbital make-up of the electronic states", "method": {"name": "r²SCAN, with Löwdin's projections of the states", "program": "our DFT code", "known_error": "In our tests on 61 crystals, our DFT code and VASP agreed within 0.05 eV on a centre and 1 point on a share nine times in ten, but another choice of orbitals often changes a share by 10 to 60% of itself, and typically moves a centre by 0.1 eV, or by 0.3 for an early metal's d and 0.7 for a metal's p."}, "notes": ["Our DFT code projects the states on free atoms' orbitals, made orthogonal by Löwdin's method, and our own script averages over energy, so counts and shares are approximate.", "A shell's centre is the mean energy of the middle 80% of its filled states, over all its element's atoms, and its marks are the means around their 10% and 90% points. Its count includes its share of the bonds, so a formally empty shell has one too.", "What a shell has below the lowest energy that is counted, as in the 2s bands of N, O and F, is left out, so its count can be short.", "r²SCAN puts Gd's filled 4f states about 3 eV too high, and its empty ones too low.", "Energies are from the valence-band top, and states are counted down to −12 eV, or −17 for Cs 5p. A shell may have gaps between its marks, so its centre is a mean and needn't be a level. Weight in a distant band can pull a mark far out, and the centre too.", "The shares of the highest filled and the lowest empty state are means over any states that are degenerate with them. Those within 0.3 eV can differ, since a flatter band nearby can outweigh that state.", "The rest of the states lies in shells that aren't named, such as most elements' outer s, or in no orbital, as between the atoms. Most metals' empty p shells aren't projected on, so their neighbours' counts and shares take in part of that weight.", "The empty d shell of Cs isn't projected on, so the other atoms' shares take in part of that weight.", "The d shell of Gd is wide enough to take in part of the neighbours' states, so its weight in the filled states can be too high.", "These states are calculated without spin–orbit coupling, which would split Cs 5p and Gd 4f.", "The remaining notes are on the crystal's structure and ground state.", "The gap in r²SCAN is typically 20 to 30% too narrow, by our tests.", "r²SCAN can choose the wrong magnetic order, or give one to a crystal that really has none."], "caution": "The crystal's structure or ground state is in some doubt; see the notes after the results.", "structure": {"cell": {"a": 5.794, "c": 8.283}, "sites": [["Cs", "1a", 0, 0, 0], ["Gd", "1b", 0, 0, 0.5], ["Cr", "2d", "1/3", "2/3", 0.264], ["O", "2d", "1/3", "2/3", 0.0713], ["O", "6i", 0.1777, 0.8223, 0.3293]], "relaxed_in": "r²SCAN", "starting_structure": "a guess, made by putting other elements into another crystal's structure, and relaxing or resizing it with learned potentials"}, "values": {"filled_shells": {"Cs 5p": {"electrons_per_atom": 6.0, "centre_eV": -5.46, "lower_mark_eV": -5.6, "upper_mark_eV": -4.5}, "Gd 5d": {"electrons_per_atom": 1.1, "centre_eV": -2.63, "lower_mark_eV": -4.0, "upper_mark_eV": -0.6}, "Gd 4f": {"electrons_per_atom": 7.1, "centre_eV": -1.94, "lower_mark_eV": -2.5, "upper_mark_eV": -1.3}, "Cr 3d": {"electrons_per_atom": 3.9, "centre_eV": -3.43, "lower_mark_eV": -4.0, "upper_mark_eV": -2.8}, "O 2p": {"electrons_per_atom": 4.7, "centre_eV": -1.82, "lower_mark_eV": -3.7, "upper_mark_eV": -0.2}}, "shares_within_0.3_eV_of_the_valence_band_top_percent": {"O 2p": 97, "Gd 4f": 2, "the rest": 1}, "shares_within_0.3_eV_of_the_conduction_band_bottom_percent": {"Cr 3d": 52, "O 2p": 34, "Gd 5d": 9, "the rest": 5}, "shares_of_the_highest_filled_state_percent": {"O 2p": 100}, "shares_of_the_lowest_empty_state_percent": {"Cr 3d": 54, "O 2p": 29, "Gd 5d": 13, "the rest": 4}}, "ground_state": {"method": "r²SCAN", "program": "our DFT code", "energy_above_hull_meV_per_atom": 0, "magnetic_order": "antiferromagnetic", "kind_of_order_is_decided_in_this_method": false}, "notes_on_the_results": {"notes": ["The highest energy at which Cs 5p holds most of the states is −5.39 eV, and the next band begins 1.25 eV above that.", "The remaining notes are on the crystal's structure and ground state.", "The magnetic order is undecided, since the lowest states are too close to rank with confidence."]}, "run_times": {"this_property": ["Our DFT code, r²SCAN single point with density of states (24 atoms, 45 k-points, 420-point k-mesh for the density of states, spin-polarised): 2.7 min on 16 vCPUs (Intel Xeon)."]}}